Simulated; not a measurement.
{"reaction": "Ir(Me-amd)(CO) + SiH4 → IrH(Me-amd)(SiH3)(CO)", "what": "Oxidative addition in the gas: the metal inserts into the Si–H bond of SiH4.", "abbreviations": {"Me-amd": "N,N'-dimethylacetamidinate, C4H9N2"}, "about": "One reaction of two uncharged molecules in the gas. The first is a precursor for atomic layer or chemical vapour deposition, a fragment of one or the product of its earlier exchanges, and the other a co-reactant, etchant, by-product or radical that it may meet. Such reactions run where doses overlap, and are only analogues of those on a surface. The reaction was listed by rule, so the same pair may react faster in another way, and its molecules may never have been made. Each is taken as a monomer, though some, such as BH3 and many of Al's, dimerise. Formulas show which atoms are joined, and no multiple bonds.", "method": {"program": "PySCF 2.15.1, in Gaussian basis sets with density fitting. Elements beyond Kr have scalar-relativistic core potentials, and lighter ones no relativity.", "search": "The learned potential OrbMol-v2 searched each molecule's shapes, conformers and spins. It sought the path from random guesses with the bonds half made, and by drawing the free molecules together, and followed each saddle down on both sides. Isomers of one complex are taken to interconvert freely.", "structures": "The lowest few forms of each molecule and the lowest path's saddles were relaxed in ωB97X-D3(BJ), in def2-TZVP with def2-SVP on C and H. So were that path's intermediates, and the reactants' complex and the deepest one where the potential binds them by over 34 kJ/mol, in one whole spin. That functional also gave the harmonic vibrations (by finite differences), the dipoles, the Mayer bond orders and the Hirshfeld charges, whose free atoms are spherical, spin-restricted Hartree–Fock ones.", "energies": "Single points on those structures in def2-TZVPD, with no counterpoise correction. ωB97M-V is the main method, and each molecule has the spin that is lowest in it. Open shells are unrestricted, and so is a singlet saddle, pair's complex or molecule with a partly filled d shell, where ωB97X-D3(BJ) finds that lower. Those states were tested for stability only in that functional, from which the others start. The d⁰ molecules of Cr, Ru and Os were tested too, unless a doubt says otherwise, but are taken as open shells only where all four functionals prefer that by 8 kJ/mol or more, since exact exchange favours it. Other singlet molecules are restricted and untested. r²SCAN has no exact exchange, and usually puts barriers too low. Spin–orbit coupling is left out, but for the levels of free O, OH and halogen atoms, which are from separate first-order PBE0 runs in our DFT code.", "thermal_terms": "Ideal gases at 1 bar, of rigid rotors with unscaled harmonic vibrations, each in one conformer. The entropy of modes under about 100 cm⁻¹ is damped by Grimme's formula. All the methods share these terms.", "rates": "Transition-state theory from the free reactants over each saddle, with Eckart's tunnelling. That is in series with their meeting, as hard spheres 5 Å across, and with the products' parting, by detailed balance with such a meeting (or for a single product, with its falling apart at kT/h). They're forward rates, in the limit of high pressure, with any complex in a steady state. An error of 10 kJ/mol changes one eightfold at 300 °C. The shared entropies' error can be tenfold too, and isn't in the spread."}, "known_errors": ["Against measurements on small molecules, ωB97M-V missed three of our five marks. Its reaction enthalpies are off by 7 kJ/mol on average (8%) in 27 cases with no transition metal, which passed, and by 20 (24%) in 14 with one, which missed. Its 16 rates of abstraction are off threefold on average, which passed. Its 12 other rates are off twentyfold, and their changes between like cases by 106%, which missed. The worst are its only two of transition metals: Ti(NMe2)4 with NH3 is ten million times too slow, for no known reason, and Fe(CO)4 with H2, which changes spin, 20,000 times too fast. Its 20 activation energies are off by 7 kJ/mol (42%), which missed. In that order CCSD(T), which lacks that Ti case, is off by 6%, 16%, elevenfold, eightfold and 21%. Four more cases have no calculated rate. Nearly all the rates are of silanes and germanes, and none is of Mo, W, Ru, Rh or Ir, nor of an exchange between centres, a silylation, an addition to an oxo or a transfer of O.", "In 47 random cases with a rate, most of them small, a separate search from other random starts gave one over ten times higher in 1 (2%), by 300,000 times, and over ten times lower in 2.", "DFT refines only the potential's lowest saddle for a stage, unless that fails. "], "molecules": {"Ir(Me-amd)(CO)": {"spin": "singlet", "charges_e": ["Ir +0.06"], "dipole_D": 4.71, "symmetry_number": 1}, "SiH4": {"spin": "singlet", "reacting_bonds": ["Si–H 1.48 Å, order 0.96"], "charges_e": ["Si +0.29"], "dipole_D": 0.0, "symmetry_number": 12}, "IrH(Me-amd)(SiH3)(CO)": {"spin": "singlet", "reacting_bonds": ["Ir–Si 2.29 Å, order 1.08", "Ir–H 1.59 Å, order 0.81"], "charges_e": ["Ir +0.10"], "dipole_D": 5.22, "symmetry_number": 1}}, "the_parted_bond_in_the_product": "Si–H 2.18 Å, order 0.18", "reaction_enthalpy_at_298_K_kJ_mol": {"ωB97M-V": -234.7, "PW6B95-D3(BJ)": -225.8, "PBE0-D3(BJ)": -241.4, "r²SCAN-D4": -244.5, "range": "18.7 kJ/mol, 8% of their mean size", "signs": "agree"}, "of_which_zero_point_kJ_mol": 8.6, "reaction_entropy_at_298_K_J_mol_K": -150.4, "ωB97M-V_reaction_free_energy_at_1_bar_kJ_mol": {"100 °C": -178.2, "200 °C": -162.6, "300 °C": -147.3, "400 °C": -132.1}, "paths": [{"whole_spin": "singlet", "tries": 80, "path": "The lowest found. A lower one may exist.", "stages": [{"no_barrier": "On the potential the free reactants can fall together into the product with no barrier. ωB97X-D3(BJ) single points at 21 places on that approach, from +4 to -263 kJ/mol over those molecules in their lowest spins, show none over 4 kJ/mol, though one between two of them wouldn't show, and that functional and basis tend to bind more than ωB97M-V does."}]}], "rates": {"no_saddle": "The methods enter only by the reaction's free energy, so their agreement says nothing of the rate's error.", "°C": [100, 200, 300, 400], "log10_rate_constant_cm3_per_molecule_and_s": {"hard spheres": [-9.4, -9.3, -9.3, -9.3]}, "ωB97M-V_log10_chance_per_collision": [0.0, 0.0, 0.0, 0.0], "ωB97M-V_limited_at_300_°C_by": "the reactants' meeting, so this is only a ceiling, and the need to line up can make the real rate far lower"}, "doubts": ["A single product has to lose its energy in collisions, so at a reactor's low pressure the rate can be far lower, or the product may fall apart in another way."], "run_times": ["search over shapes, conformers and spins, with the learned potential OrbMol-v2, 3 runs (5 to 23 atoms): 13 to 167 s each on 4 vCPUs (AMD EPYC, Intel Xeon).", "ωB97X-D3(BJ) relaxations and vibrations, and single points in four functionals, in PySCF (18 atoms): 2,534 s on 8 vCPUs (AMD EPYC).", "ωB97X-D3(BJ) relaxations and vibrations, and single points in four functionals, in PySCF (5 atoms): 24 s on 4 vCPUs (AMD EPYC).", "ωB97X-D3(BJ) relaxations and vibrations, and single points in four functionals, in PySCF (23 atoms): 2,239 s on 16 vCPUs (AMD EPYC).", "search for a reaction's path, with the learned potential OrbMol-v2 (23 atoms): 713 s on 16 vCPUs (AMD EPYC).", "ωB97X-D3(BJ) single points along a path, in PySCF (23 atoms): 794 s on 16 vCPUs (AMD EPYC)."]}